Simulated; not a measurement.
{"formula": "La4GeS3", "space_group": "R-3m", "property": "orbital make-up of the electronic states", "method": {"name": "r²SCAN+rVV10, with Löwdin's projections of the states", "program": "our DFT code", "known_error": "In our tests on 61 crystals, our DFT code and VASP agreed within 0.05 eV on a centre and 1 point on a share nine times in ten, but another choice of orbitals often changes a share by 10 to 60% of itself, and typically moves a centre by 0.1 eV, or by 0.3 for an early metal's d and 0.7 for a metal's p."}, "notes": ["Our DFT code projects the states on free atoms' orbitals, made orthogonal by Löwdin's method, and our own script averages over energy, so counts and shares are approximate.", "A shell's centre is the mean energy of the middle 80% of its filled states, over all its element's atoms, and its marks are the means around their 10% and 90% points. Its count includes its share of the bonds, so a formally empty shell has one too.", "Energies are from the Fermi level, and states are counted down to −12 eV, or −17 for La 5d, Ge 4s, Ge 4p and S 3p. A shell may have gaps between its marks, so its centre is a mean and needn't be a level. Weight in a distant band can pull a mark far out, and the centre too.", "Densities of states are of both spins, and are converged to about 5%, except beside narrow peaks and in dips. Those at the Fermi level are averaged over about 0.1 eV, so beside a steep edge they take in its tail.", "The rest of the states lies in shells that aren't named, such as most elements' outer s, or in no orbital, as between the atoms. Most metals' empty p shells aren't projected on, so their neighbours' counts and shares take in part of that weight.", "The d shell of La is wide enough to take in part of the neighbours' states, so its weight in the filled states and at the Fermi level can be too high.", "The f shell of La is empty in the free atom, so its count is mixed in from other states, and its weight in the filled states and at the Fermi level depends much on the projection."], "values": {"filled_shells": {"La 5d": {"electrons_per_atom": 2.0, "centre_eV": null, "lower_mark_eV": null, "upper_mark_eV": -0.4}, "La 4f": {"electrons_per_atom": 0.2, "centre_eV": -2.16, "lower_mark_eV": -4.7, "upper_mark_eV": -0.2}, "Ge 4s": {"electrons_per_atom": 1.3, "centre_eV": -7.31, "lower_mark_eV": -7.5, "upper_mark_eV": -6.6}, "Ge 4p": {"electrons_per_atom": 3.0, "centre_eV": -1.05, "lower_mark_eV": -1.9, "upper_mark_eV": -0.4}, "S 3p": {"electrons_per_atom": 4.6, "centre_eV": -4.4, "lower_mark_eV": -5.2, "upper_mark_eV": -3.9}}, "states_at_the_fermi_level_per_eV_per_atom": 0.32, "mean_states_per_eV_per_atom_in_ranges_from_the_fermi_level": {"−1.5 to 0 eV": 0.62, "−0.3 to 0 eV": 0.3, "0 to 0.3 eV": 0.46, "0 to 1.5 eV": 0.76}, "shares_at_the_fermi_level_percent": {"La 5d": 69, "La 4f": 15, "Ge 4p": 6, "S 3p": 5, "the rest": 5}, "states_at_the_fermi_level_per_eV_per_atom_of_its_element": {"La 5d": 0.44, "La 4f": 0.095, "Ge 4s": 0.001, "Ge 4p": 0.16, "S 3p": 0.045}}, "structure": {"cell": {"a": 4.246, "c": 41.129}, "sites": [["La", "6c", 0, 0, 0.1271], ["La", "6c", 0, 0, 0.3757], ["Ge", "3a", 0, 0, 0], ["S", "3b", 0, 0, 0.5], ["S", "6c", 0, 0, 0.247]], "relaxed_in": "r²SCAN+rVV10", "starting_structure": "a guess, made by putting other elements into another crystal's structure, and relaxing or resizing it with learned potentials"}, "ground_state": {"method": "r²SCAN+rVV10", "program": "our DFT code", "energy_above_hull_meV_per_atom": 54, "magnetic_order": "none"}, "notes_on_the_results": {"notes": ["Part of La 5d lies far down, among the s bands, which pull its lower mark down to −8.8 eV, and can pull its centre too, which comes out at −2.90 eV, so neither is given as a value.", "Within 1.5 eV of the Fermi level the density of states, per eV and atom and averaged over about 0.1 eV, is highest (2.25) at the upper end of that range. Within 1.5 eV of the Fermi level it is lowest (0.27) at −0.10 eV.", "The remaining notes are on the crystal's structure and ground state.", "The crystal lies 54 meV per atom above another structure of this formula, one built by analogy with a form of Ce₄GeS₃, in space group I4/mmm."]}, "run_times": {"this_property": ["Our DFT code, r²SCAN+rVV10 single point with density of states (8 atoms, 10×10×10 k-mesh, 18×18×18 k-mesh for the density of states): 44 s on 16 vCPUs (AMD EPYC)."]}}